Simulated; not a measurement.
{"property": "local vibrational modes of a defect", "host": "wurtzite AlN", "formula": "AlN", "defect": "Zn on a site of Al paired with an interstitial H", "symbol": "Zn_Al–H_i", "charge": "0", "space_group_of_the_host": "P6_3mc", "series": ["Local modes of an interstitial H paired with another defect, in wurtzite AlN", "Local modes of Zn_Al–H_i in wurtzite AlN, by charge", "Local modes of Zn_Al–H_i(0) across hosts"], "method": "Every value is calculated by DFT, and not measured, in the plane-wave PAW program VASP 6.6.1, and is in the meta-GGA r²SCAN unless it's under another method's name. The cell has 72 sites, on the lattice of r²SCAN in our DFT code, with one mean-value k-point, a cutoff of 500 eV and the PAW files Al, H_GW, N_GW_new and Zn_GW. Each run began with a rough one in PBEsol. The form and spin that it starts from were the lowest at this charge in HSE06, in a search of many sites, shapes and spins in our DFT code, on an earlier build, in which this charge is stable for some Fermi levels. That leaves out states whose carrier spreads into the host's bands. Such a search misses a lower form in about 4% of cases. r²SCAN relaxed that start, and moved the light atom (H#1) by ±0.02 Å along three axes. The other force constants began as the perfect supercell's in r²SCAN, with guessed springs for new bonds. Those that a local mode needs were then calculated, by further moves along it, until at least 95% of it lay along calculated moves. That analysis is by our own code. To compare methods, the screened hybrid HSE06 and the GGAs PBEsol and RPBE were each set to relax the defect in that cell, and to move it there along the highest of those modes, up to three (only the highest of a degenerate set), allowing for a small change in their shape. All keep that one lattice. Each method's own would change its values. A stretch's anharmonic levels solve Schrödinger's equation on r²SCAN's curve along that mode alone. That leaves out its coupling to bends, rotation and the neighbours' own motion, which matters most for H between two atoms or in a strong hydrogen bond. There is no dispersion term, spin–orbit coupling, temperature or zero-point expansion of the lattice.", "lab_check": "For modes of H, r²SCAN passed a check against 43 measured lines, mostly stretches, in Si, Ge, III–V and II–VI compounds and oxides. Taking the anharmonic fundamental where one is given, it was 3.3% off on average and 12% at worst, and its changes between defects in one host were 15% off, with the right sign in all 61 that were over 3%. Ten of those stretches have only a harmonic value, which was 5% too high on average. With the same anharmonic shifts, HSE06 was about 4% off (mostly too high), PBEsol 6% (mostly too low) and RPBE 3%. Over both H and heavier atoms, 45 isotope shifts were 4.6% off. Most of the measured lines were read in abstracts, reviews and tables, and no mode in a gap of the host's bands was among them.", "known_error": "In 95 defects in oxides, nitrides and other crystals with wide gaps, a cell of about twice this size changed local modes by 0.5% on average and 2.6% at most, but for one that relaxed otherwise. A 2×2×2 k-mesh changed those of about 120 defects by 0.2% on average and 3% at most. Harder PAW files at 950 eV changed 115 defects' modes by 0.5% on average and 7% at most. Moving every atom changed three defects' by at most 0.2%. A mode near a band's edge can count as local in one cell and not in another, and one can be missed if it's weakly localised, above all in a gap, or if it lies mostly on a displaced neighbour. Under 1,000 cm⁻¹ HSE06's values, which come from its forces, are now and then rough. ", "definitions": "A local mode here lies outside the perfect crystal's phonon bands (over 1% above their top, or in a gap and 2.5% clear of them), and has at least 30% of its kinetic energy on the light atoms and their neighbours. The defect's other atoms may have modes of their own, which are given apart, and only where they were calculated and lie over 2% above the bands. The point group is that of the atoms within about 3 Å of the defect, to 0.05 Å. Modes that it makes degenerate are given as one, at their mean, since the cell's shape and its k-points can split them, and can lower the point group too. Wavenumbers are harmonic unless they're called anharmonic, and are for each element's commonest isotope. Whether a mode shows in infrared absorption or Raman scattering isn't calculated. A light atom's force constants and own wavenumbers are with every other atom held, along its three principal axes, and aren't lines of a spectrum. Its quartiles are those of the wavenumbers among which its kinetic energy along that axis is shared once all atoms move. Inside the host's bands these are rough, since they rest mostly on the perfect crystal's force constants, and are no sharp lines. A small v is a vacancy.", "structure_in_r²SCAN": {"shape": "One H lies between the sites, with 1 N at 1.01 Å. One Zn lies 0.61 Å from a 4-fold site of Al, with 1 H at 1.78 Å and 4 N at 1.94 to 2.42 Å. Those two atoms are 1.78 Å apart.", "point_group": "C3v", "atoms_Å": {"H#1": "0.000 0.000 0.000", "N#2": "0.004 0.001 1.015", "Zn#3": "0.004 0.000 -1.780"}, "largest_force_left_eV/Å": 0.006}, "electrons_in_r²SCAN": {"net_spin_μB": 0, "least_gap_within_one_spin_at_the_k_point_eV": 5.48, "energies_of_other_net_spins_above_it_unrelaxed_eV": {"2 μB": 5.41}}, "top_of_the_host's_phonon_bands_in_r²SCAN": "898 cm⁻¹, from the force constants of a perfect cell of 160 sites. Those lack the long-range field of the longest longitudinal optical waves, which may lie higher, or in a gap. Without that field a gap among the optical bands can also close, and a mode in it then isn't listed.", "local_modes": [{"r²SCAN_wavenumber_cm⁻¹": 3492, "degeneracy": 1, "lies": "289% above the host's phonon bands", "motion": "It mainly stretches N#2–H#1.", "shares_of_its_kinetic_energy": {"H#1": 0.95, "N#2": 0.05}, "moves_for_a_longest_of_1": {"H#1": "0.00 0.00 -1.00", "N#2": "0.00 0.00 0.06"}, "changes_of_bonds_with_those_moves": {"H#1–N#2": 1.06, "H#1–Zn#3": -1.0}, "direction_of_H#1's_move": "0° from the c axis", "isotopes_in_r²SCAN": [{"change": "D in place of H at H#1", "wavenumber_cm⁻¹": 2537, "shift_cm⁻¹": -954.8, "ratio_of_H's_to_D's": 1.376}, {"change": "¹⁵N in place of ¹⁴N at N#2", "wavenumber_cm⁻¹": 3485, "shift_cm⁻¹": -6.2}], "anharmonic_in_r²SCAN": {"fundamental_cm⁻¹": 3378, "change_from_the_harmonic_%": -3.3, "first_overtone_cm⁻¹": 6660, "fundamental_with_D_cm⁻¹": 2475, "ratio_of_H's_to_D's": 1.365, "change_in_N#2–H#1_in_Å_and_energy_in_eV": ["-0.258 2.611", "-0.129 0.467", "0.000 0.000", "0.129 0.272", "0.258 0.875", "0.387 1.666"], "notes": ["Of the terms that are left out, the neighbours' giving way to its mean pull would by itself lower it by roughly 1%."]}, "by_method_cm⁻¹": {"r²SCAN": 3492, "HSE06": 3605, "PBEsol": 3371, "RPBE": 3443}, "methods'_range_as_%_of_their_mean": 6.7}], "light_atoms_in_r²SCAN": [{"atom": "H#1", "neighbours_Å": {"N#2": 1.015, "Zn#3": 1.78}, "angle_between_them_°": 180, "principal_axes": [{"axis": "0.00 0.00 1.00", "force_constant_eV/Å²": 42.8, "own_wavenumber_cm⁻¹": 3399, "quartiles_cm⁻¹": [3490, 3490, 3490]}, {"axis": "0.99 0.11 0.00", "force_constant_eV/Å²": 1.14, "own_wavenumber_cm⁻¹": 554, "quartiles_cm⁻¹": [500, 590, 610]}, {"axis": "-0.11 0.99 0.00", "force_constant_eV/Å²": 1.1, "own_wavenumber_cm⁻¹": 545, "quartiles_cm⁻¹": [430, 570, 590]}], "harmonic_zero_point_energy_saved_by_D_meV": 79}], "bonds_by_method_Å": {"H#1–N#2": {"r²SCAN": 1.015, "HSE06": 1.009, "PBEsol": 1.029, "RPBE": 1.02}}, "host_crystal": {"primitive_cell_Å": ["3.1071 0.0000 0.0000", "-1.5536 2.6908 0.0000", "0.0000 0.0000 4.9789"], "supercell_matrices": {"72 sites": [[-3, -1, -1], [3, 1, -1], [0, -3, 1]]}}, "run_times": ["r²SCAN relaxation, force constants and local modes, in VASP, in the small cell (73 atoms): 1,720 s on 16 vCPUs (Intel Xeon).", "HSE06 relaxation and displacements, in VASP, in the small cell (73 atoms): 338 s on 16 vCPUs (Intel Xeon).", "PBEsol relaxation and displacements, in VASP, in the small cell (73 atoms): 210 s on 16 vCPUs (AMD EPYC).", "RPBE relaxation and displacements, in VASP, in the small cell (73 atoms): 135 s on 16 vCPUs (Intel Xeon).", "r²SCAN single point at another spin, in VASP, in the small cell (73 atoms): 137 s on 16 vCPUs (AMD EPYC)."]}